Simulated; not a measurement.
{"series": "Nb clusters on bare C54-TiSi₂(001)", "what_changes": "the number of atoms", "about": "These values are gathered from the members' own records, and the series may have further members that aren't given here. A pair of members is compared in the methods that have both. The methods disagree on it if two put it in opposite orders, each by more than any stated margin, and it's otherwise too close to tell if one is within that margin. Signs are counted likewise. A percentage is null where the mean size is within the margin. Agreement between methods doesn't show that they're right.", "quantities": [{"quantity": "energy per atom over the bulk metal, in eV", "methods_and_checks": ["Slab DFT in our DFT code, on the lowest flat and heaped clusters that a search with learned potentials and DFT found. Each semilocal method relaxed those, and any hybrid's or VASP's values are single points. A positive binding is a gain. One that breaks or much stretches a bond of the slab counts as reacted, and is used only where no other was found, or where most clusters react. A cluster is heaped if an atom sits on top of others, or stands over 1.2 Å above one and clearly further from the slab, so an upright one counts. Any other is called flat, and can be tilted, puckered or even three-dimensional. Either may be a saddle. This method missed our own marks against measurements. In r²SCAN+rVV10, dimers' binding on metals had a median error of 47% (0.09 eV; always guessing the measured median gives 34%), too strong in 6 of 14, with the right sign in 10 of 11 changes over 0.1 eV. Lone atoms' binding, nearly all on metals, had a median error of 26% (0.53 eV; always guessing the measured median gives 15%), too strong in 21 of 26, with the right sign in 48 of 62 changes over 0.1 eV. Whether the flat cluster of six is the lower gave the observed wetting in 50 of 59 pairs, and wrongly said 'wets' in 9 and 'does not wet' in 0, while guessing that metals alone are wetted gets 50. No nitride, silica or passivated face was among these. The search can miss a form's lowest cluster, and the slab, its mesh or a sheet's cell can be too small. A search of twice the effort from another seed, on 25 random pairs whose surface mostly stays intact, ended over 0.1 eV lower for 8 of 129 structures and as much higher for 1 (by at most 1.2 eV, or 11% of that one's binding against free atoms). It found 6 forms that the first hadn't, and missed 3. With a denser mesh (and a metal one layer thicker) or a wider sheet, the binding per atom of 12 clusters of four against free atoms moved by at most 0.09 eV (2%). Heaped less flat moved by at most 0.11 eV (10% of its mean size), but for one case whose new search missed the lowest heap, by 2.0 eV."], "members": [{"member": "2 atoms", "note": "The surface reacts, and a lower structure may well have been missed.", "r²SCAN+rVV10": -0.01, "RPBE": 0.18, "PBEsol": 0.35}, {"member": "3 atoms", "note": "The surface reacts, and a lower structure may well have been missed.", "r²SCAN+rVV10": -0.3, "RPBE": -0.15, "PBEsol": 0.04}], "agreement": {"margin": 0.04, "all methods": {"on_each_member's_sign": {"agree": 0, "disagree": 0, "too_close_to_tell": 2}, "on_each_pair's_order": {"agree": 1, "disagree": 0}}, "RPBE against r²SCAN+rVV10": {"on_each_member's_sign": {"agree": 1, "disagree": 0, "too_close_to_tell": 1}, "on_each_pair's_order": {"agree": 1, "disagree": 0}, "mean_difference": 0.17, "mean_absolute_difference_as_percent_of_the_mean_size": 109.7, "mean_absolute_difference_in_changes_between_members_as_percent_of_their_mean_size": 13.8}, "PBEsol against r²SCAN+rVV10": {"on_each_member's_sign": {"agree": 0, "disagree": 0, "too_close_to_tell": 2}, "on_each_pair's_order": {"agree": 1, "disagree": 0}, "mean_difference": 0.35, "mean_absolute_difference_as_percent_of_the_mean_size": 225.8, "mean_absolute_difference_in_changes_between_members_as_percent_of_their_mean_size": 6.9}}}]}